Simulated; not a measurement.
{"material": "amorphous Al₆₂Si₃₈ oxynitride with 31% N", "family": "silicate, aluminate and oxynitride glasses", "design": {"Al": 62, "Mg": 0, "Sr": 0, "La": 0, "Y": 0, "Sc": 0, "Ta": 0, "Ti": 0, "nitrogen": 31}, "nominal_atomic_percent": {"Al": 25.17, "Si": 15.43, "O": 40.99, "N": 18.41}, "method": "One small cell of this glass, which a learned potential quenched from the melt. r²SCAN in the DFT code relaxed the atoms without spin, in a cell whose volume the potential had set, and HSE06 was run on the result. A gap lies between a cell's highest filled and lowest empty levels at Γ, so tail and defect states count. The formation energy is from the elements' crystals and O₂ and N₂ molecules, with no correction. The quench is many orders of magnitude faster than any real melt's, and the glass has no hydrogen or pores, so a deposited film may be denser or lighter. This composition may crystallise, unmix or lose nitrogen when it is really melted.", "check_against_measurements": "None of these values has been checked against measurements.", "atoms_in_the_cell": {"Al": 21, "N": 15, "O": 33, "Si": 12}, "shows_crystalline_order": false, "formation_energy_ev_per_atom": -2.396, "r2scan_gap_ev": 2.935, "hse06_gap_ev": 3.831, "relaxation": {"converged": true, "steps": 6, "energy_change_ev": -0.074, "largest_force_left_ev_per_angstrom": 0.033}, "structure_from_the_learned_potential": {"cubic_cell_side_angstrom": 9.84, "positions_angstrom": {"Al": [[3.955, 8.946, 3.053], [7.508, 4.892, 2.177], [0.866, 9.22, 1.654], [0.439, 2.278, 6.452], [2.217, 3.955, 0.548], [0.135, 1.28, 9.476], [6.173, 7.647, 0.935], [8.912, 7.651, 5.999], [8.145, 8.771, 9.134], [7.014, 0.967, 1.449], [5.601, 1.034, 8.631], [3.824, 3.059, 4.808], [3.379, 7.042, 1.199], [1.537, 7.601, 9.059], [3.574, 0.491, 0.765], [0.322, 5.486, 5.176], [8.243, 3.269, 5.038], [0.759, 6.019, 2.232], [2.405, 7.206, 6.815], [9.358, 3.089, 1.995], [8.415, 7.488, 3.229]], "N": [[5.252, 1.481, 0.665], [7.222, 0.776, 3.269], [3.899, 3.991, 9.671], [8.949, 1.448, 5.419], [2.027, 1.087, 9.578], [9.027, 1.924, 7.883], [2.893, 6.462, 8.416], [8.171, 4.674, 8.716], [2.686, 0.316, 2.431], [0.181, 0.849, 2.839], [8.438, 2.165, 0.572], [6.22, 2.819, 8.51], [9.294, 5.018, 1.401], [8.285, 3.695, 3.334], [5.578, 5.351, 7.86]], "O": [[3.493, 7.18, 2.995], [1.522, 5.663, 3.861], [7.232, 9.114, 0.902], [7.081, 6.721, 2.287], [8.827, 6.343, 4.475], [7.149, 7.228, 9.222], [0.884, 4.046, 9.242], [8.836, 9.037, 7.165], [0.023, 3.902, 5.81], [9.699, 9.383, 0.042], [1.946, 8.77, 7.704], [8.657, 8.778, 4.471], [2.219, 2.36, 4.362], [1.891, 1.445, 6.864], [4.842, 6.449, 0.403], [6.939, 3.7, 6.092], [4.593, 8.697, 1.344], [6.284, 4.081, 1.204], [7.74, 6.65, 6.791], [7.105, 0.211, 8.347], [4.111, 0.316, 8.165], [4.282, 3.329, 6.496], [2.109, 8.2, 0.75], [5.024, 1.982, 4.226], [0.117, 7.696, 2.34], [1.431, 2.905, 1.891], [0.039, 6.737, 9.165], [5.086, 9.214, 4.281], [3.35, 6.822, 5.464], [3.927, 4.629, 3.994], [0.726, 6.843, 6.263], [6.619, 0.668, 6.002], [2.222, 5.618, 1.322]], "Si": [[8.752, 0.553, 3.965], [4.229, 5.558, 8.914], [3.161, 6.004, 4.119], [8.07, 0.67, 6.873], [5.687, 3.807, 7.08], [1.742, 1.622, 3.013], [2.484, 0.512, 8.027], [5.973, 0.722, 4.46], [9.576, 5.178, 9.539], [5.33, 3.193, 0.266], [7.978, 2.959, 8.87], [7.162, 5.977, 8.101]]}}, "structure_relaxed_by_dft": {"cubic_cell_side_angstrom": 9.84, "positions_angstrom": {"Al": [[3.962, 8.958, 3.074], [7.509, 4.895, 2.198], [0.875, 9.22, 1.636], [0.439, 2.278, 6.452], [2.228, 3.952, 0.546], [0.119, 1.285, 9.472], [6.178, 7.636, 0.935], [8.922, 7.663, 5.998], [8.126, 8.778, 9.136], [7.016, 0.983, 1.461], [5.6, 1.04, 8.62], [3.832, 3.056, 4.785], [3.382, 7.052, 1.22], [1.552, 7.577, 9.058], [3.572, 0.518, 0.786], [0.306, 5.487, 5.187], [8.24, 3.263, 5.041], [0.755, 6.012, 2.237], [2.422, 7.185, 6.813], [9.351, 3.125, 1.98], [8.409, 7.497, 3.237]], "N": [[5.259, 1.493, 0.663], [7.219, 0.772, 3.281], [3.906, 3.991, 9.663], [8.949, 1.444, 5.419], [2.016, 1.065, 9.591], [9.013, 1.917, 7.878], [2.895, 6.445, 8.413], [8.186, 4.669, 8.7], [2.702, 0.333, 2.447], [0.184, 0.823, 2.834], [8.453, 2.168, 0.571], [6.216, 2.818, 8.497], [9.291, 5.018, 1.397], [8.269, 3.668, 3.333], [5.584, 5.358, 7.858]], "O": [[3.462, 7.195, 3.017], [1.509, 5.654, 3.871], [7.214, 9.118, 0.903], [7.074, 6.727, 2.299], [8.814, 6.344, 4.476], [7.149, 7.219, 9.224], [0.901, 4.046, 9.239], [8.834, 9.042, 7.163], [0.014, 3.906, 5.831], [9.676, 9.386, 0.033], [1.957, 8.761, 7.711], [8.668, 8.78, 4.476], [2.213, 2.374, 4.356], [1.881, 1.438, 6.881], [4.835, 6.45, 0.409], [6.938, 3.722, 6.075], [4.587, 8.69, 1.366], [6.31, 4.091, 1.186], [7.775, 6.643, 6.8], [7.103, 0.217, 8.35], [4.102, 0.335, 8.167], [4.286, 3.348, 6.466], [2.111, 8.196, 0.74], [5.007, 1.965, 4.191], [0.114, 7.695, 2.339], [1.425, 2.906, 1.891], [0.061, 6.717, 9.155], [5.098, 9.198, 4.302], [3.373, 6.765, 5.483], [3.923, 4.62, 3.946], [0.734, 6.853, 6.254], [6.597, 0.697, 6.016], [2.223, 5.624, 1.318]], "Si": [[8.758, 0.558, 3.961], [4.234, 5.555, 8.913], [3.154, 5.988, 4.117], [8.062, 0.674, 6.87], [5.691, 3.813, 7.071], [1.727, 1.623, 3.017], [2.481, 0.51, 8.04], [5.966, 0.722, 4.467], [9.585, 5.167, 9.535], [5.344, 3.208, 0.258], [7.971, 2.962, 8.863], [7.173, 5.971, 8.095]]}}, "run_times": ["a learned potential's quench at 7 K/ps in LAMMPS, 4 melts to a run, 4 runs (399 atoms): 3,775 to 6,707 s each on 4 vCPUs (AMD EPYC).", "a learned potential's quench of 6 small cells in LAMMPS (81 atoms): 365 s on 4 vCPUs (AMD EPYC).", "r²SCAN relaxation, 6 runs (79 to 81 atoms): 22 to 42 s each on 16 vCPUs (Intel Xeon).", "r²SCAN single point, 6 runs (79 to 81 atoms): 8 to 13 s each on 16 vCPUs (Intel Xeon).", "HSE06 single point, 6 runs (79 to 81 atoms): 20 to 28 s each on 16 vCPUs (Intel Xeon)."]}